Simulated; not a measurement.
{"formula": "PdCuSn2", "space_group": "P-3m1", "property": "orbital make-up of the electronic states", "method": {"name": "r²SCAN, with Löwdin's projections of the states", "program": "our DFT code", "known_error": "In our tests on 61 crystals, our DFT code and VASP agreed within 0.05 eV on a centre and 1 point on a share nine times in ten, but another choice of orbitals often changes a share by 10 to 60% of itself, and typically moves a centre by 0.1 eV, or by 0.3 for an early metal's d and 0.7 for a metal's p."}, "notes": ["Our DFT code projects the states on free atoms' orbitals, made orthogonal by Löwdin's method, and our own script averages over energy, so counts and shares are approximate.", "A shell's centre is the mean energy of the middle 80% of its filled states, over all its element's atoms, and its marks are the means around their 10% and 90% points. Its count includes its share of the bonds, so a formally empty shell has one too.", "Energies are from the Fermi level, and states are counted down to −12 eV, or −17 for Sn 5s and Sn 5p. A shell may have gaps between its marks, so its centre is a mean and needn't be a level. Weight in a distant band can pull a mark far out, and the centre too.", "Densities of states are of both spins, and are converged to about 5%, except beside narrow peaks and in dips. Those at the Fermi level are averaged over about 0.1 eV, so beside a steep edge they take in its tail.", "The rest of the states lies in shells that aren't named, such as most elements' outer s, or in no orbital, as between the atoms. Most metals' empty p shells aren't projected on, so their neighbours' counts and shares take in part of that weight.", "These states are calculated without spin–orbit coupling, which would split Sn 5p."], "values": {"filled_shells": {"Pd 4d": {"electrons_per_atom": 9.3, "centre_eV": -3.6, "lower_mark_eV": -5.2, "upper_mark_eV": -2.1}, "Cu 3d": {"electrons_per_atom": 9.7, "centre_eV": -3.46, "lower_mark_eV": -4.5, "upper_mark_eV": -2.5}, "Sn 5s": {"electrons_per_atom": 1.5, "centre_eV": -7.3, "lower_mark_eV": -9.6, "upper_mark_eV": -2.1}, "Sn 5p": {"electrons_per_atom": 2.6, "centre_eV": -3.14, "lower_mark_eV": -6.8, "upper_mark_eV": -0.6}}, "states_at_the_fermi_level_per_eV_per_atom": 0.31, "mean_states_per_eV_per_atom_in_ranges_from_the_fermi_level": {"−1.5 to 0 eV": 0.44, "−0.3 to 0 eV": 0.34, "0 to 0.3 eV": 0.3, "0 to 1.5 eV": 0.33}, "shares_at_the_fermi_level_percent": {"Sn 5p": 61, "Pd 4d": 14, "Sn 5s": 10, "Cu 3d": 7, "the rest": 8}, "states_at_the_fermi_level_per_eV_per_atom_of_its_element": {"Pd 4d": 0.17, "Cu 3d": 0.088, "Sn 5s": 0.061, "Sn 5p": 0.38}}, "structure": {"cell": {"a": 4.096, "c": 5.32}, "sites": [["Pd", "1a", 0, 0, 0], ["Cu", "1b", 0, 0, 0.5], ["Sn", "2d", "1/3", "2/3", 0.2578]], "relaxed_in": "r²SCAN", "starting_structure": "a guess, made by putting other elements into another crystal's structure, and relaxing or resizing it with learned potentials"}, "ground_state": {"method": "r²SCAN", "program": "our DFT code", "energy_above_hull_meV_per_atom": 8, "magnetic_order": "none"}, "notes_on_the_results": {"notes": ["Within 1.5 eV of the Fermi level the density of states, per eV and atom and averaged over about 0.1 eV, is highest (0.54) at −0.65 eV. Within 1.5 eV of the Fermi level it is lowest (0.30) at +0.25 eV."]}, "run_times": {"this_property": ["Our DFT code, r²SCAN single point with density of states (4 atoms, 700 k-points, 4,693-point k-mesh for the density of states): 23 s on 4 vCPUs (AMD EPYC)."]}}